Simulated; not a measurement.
{"formula": "SrNb2S4", "space_group": "Pbcm", "property": "orbital make-up of the electronic states", "method": {"name": "r²SCAN, with Löwdin's projections of the states", "program": "our DFT code", "known_error": "In our tests on 61 crystals, our DFT code and VASP agreed within 0.05 eV on a centre and 1 point on a share nine times in ten, but another choice of orbitals often changes a share by 10 to 60% of itself, and typically moves a centre by 0.1 eV, or by 0.3 for an early metal's d and 0.7 for a metal's p."}, "notes": ["Our DFT code projects the states on free atoms' orbitals, made orthogonal by Löwdin's method, and our own script averages over energy, so counts and shares are approximate.", "A shell's centre is the mean energy of the middle 80% of its filled states, over all its element's atoms, and its marks are the means around their 10% and 90% points. Its count includes its share of the bonds, so a formally empty shell has one too.", "Energies are from the valence-band top, and states are counted down to −17 eV. A shell may have gaps between its marks, so its centre is a mean and needn't be a level. Weight in a distant band can pull a mark far out, and the centre too.", "The shares of the highest filled and the lowest empty state are means over any states that are degenerate with them. Those within 0.3 eV can differ, since a flatter band nearby can outweigh that state.", "The rest of the states lies in shells that aren't named, such as most elements' outer s, or in no orbital, as between the atoms. Most metals' empty p shells aren't projected on, so their neighbours' counts and shares take in part of that weight.", "The empty d shell of Sr is projected on for the shares, and not for the counts.", "The d shell of Sr is wide enough to take in part of the neighbours' states, so its weight in the filled states can be too high."], "values": {"filled_shells": {"Nb 4d": {"electrons_per_atom": 4.2, "centre_eV": null, "lower_mark_eV": null, "upper_mark_eV": -0.8}, "S 3p": {"electrons_per_atom": 4.7, "centre_eV": -4.39, "lower_mark_eV": -6.1, "upper_mark_eV": -2.8}}, "shares_within_0.3_eV_of_the_valence_band_top_percent": {"Nb 4d": 70, "S 3p": 23, "Sr 4d": 2, "the rest": 5}, "shares_within_0.3_eV_of_the_conduction_band_bottom_percent": {"Nb 4d": 44, "Sr 4d": 17, "S 3p": 17, "the rest": 22}, "shares_of_the_highest_filled_state_percent": {"Nb 4d": 69, "S 3p": 25, "the rest": 5}, "shares_of_the_lowest_empty_state_percent": {"Nb 4d": 41, "Sr 4d": 17, "S 3p": 17, "the rest": 25}}, "structure": {"cell": {"a": 5.887, "b": 14.852, "c": 6.786}, "sites": [["Sr", "4d", 0.1886, 0.0027, 0.25], ["Nb", "4c", 0.3355, 0.25, 0], ["Nb", "4d", 0.1684, 0.7504, 0.25], ["S", "4d", 0.4924, 0.6459, 0.25], ["S", "4d", 0.5051, 0.8548, 0.25], ["S", "8e", -0.0004, 0.1451, 0.5006]], "relaxed_in": "r²SCAN", "starting_structure": "a guess, made by putting other elements into another crystal's structure, and relaxing or resizing it with learned potentials"}, "ground_state": {"method": "r²SCAN", "program": "our DFT code", "energy_above_hull_meV_per_atom": 0, "magnetic_order": "none"}, "notes_on_the_results": {"notes": ["Part of Nb 4d lies far down, among the s bands, which pull its lower mark down to −9.2 eV, and can pull its centre too, which comes out at −3.40 eV, so neither is given as a value.", "The remaining notes are on the crystal's structure and ground state.", "At its size, the gap in r²SCAN is typically 20 to 40% too narrow, by our tests, and can be under half the real one."]}, "run_times": {"this_property": ["Our DFT code, r²SCAN single point with density of states, 2 runs (28 atoms, 75 k-points, 320-point k-mesh for the density of states): 73 to 83 s each on 16 vCPUs (AMD EPYC).", "Of these, the runs added for the analysis of the shells (methods run: r²SCAN) used 19 vCPU-minutes.", "Of these, the runs added for the analysis of the band edges (methods run: r²SCAN) used 22 vCPU-minutes.", "A calculation may also rest on runs that weren't added for it."]}}